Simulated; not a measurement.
{"what": "One F atom of 25 eV hits a rearranged form of amorphous SiO₂ with F, along the normal, as an ion from a plasma would", "aimed_at": "point 1 of an evenly scattered sequence", "series": "Other records change one of the energy, the projectile, the angle, the aim and the surface.", "method": "Born–Oppenheimer dynamics on r²SCAN forces from plane-wave PAW DFT in VASP, at a cutoff of 400 eV, with the PAW files O_GW_new, Si_GW, H_GW and F_GW_new, the Γ point, Gaussian smearing of 0.08 eV and no dipole correction. Our script moved the atoms by velocity Verlet, with a varying time step. The slab was relaxed in r²SCAN, to forces of 0.12 eV/Å, and starts at rest, with no thermal or zero-point motion. The F arrives as a neutral atom with 25 eV far from the surface, and stands for an ion that has been neutralised on its way in. It starts spin-polarised, and the total spin is free to change. The atoms at the slab's back are on weak springs, with friction and a mass of at least 16 daltons, so that they take up the shock as a deep solid would. Atoms over 6.8 Å to the side of the first contact have a weaker friction, which takes up what would have spread sideways, unless the projectile has touched them or they're off their sites. Spin-polarised states are tried as atoms come loose. They're also tried every 70 steps while a bond is broken. From 138 fs on, up to 32 more trials come every four steps while a recoil of B, C, N, O, S, Se, Mo or W that has been torn from its bonds has no moment, or has come back with a high spin (when a lower one is tried), and up to 20 of them every ten steps while a bond is broken and there's no spin. A torn recoil counts as loose. If a trial's state is lower, and the atom or group that gains the moment is loose, that gets the difference back as motion, having been pulled back by too high a state. Otherwise the difference is lost. Whatever comes clear of the slab is taken out of the cell, and its energy is corrected for the rest of its way by calculating it and the slab apart. The run ends 60 fs after the last atom had 1 eV or was on its way out, or at a limit of time or steps. It goes on for up to 510 fs after the hardest collision while a halogen, or a projectile heavier than He, is driven in and most of the energy is potential, since it may then rebound. If a bond has changed, an atom other than H is over 2 Å from its place, or the slab has gained or lost an atom, it's then relaxed with its back held, which is a sudden quench. Any fall to another spin state that VASP made by itself, between trials, counts in the total's error.", "surface": "The slab was cut from a glass that the learned potential PET-MAD-S 1.6 quenched from the melt, and that r²SCAN+rVV10 relaxed to zero stress. Its lower part is held, and the cut bonds there are capped with H or OH. That potential chose which silanols to condense, and annealed the top, and r²SCAN+rVV10 then chose among several forms. F took the place of every silanol's OH, and one Si bears two. This is one patch of 1.5 nm² of one glass, whose sites differ from each other and from other patches'. It has strained small rings, and hollows about 5 Å deep. Its highest filled level lies at its back. All that, and any count in its name, describes the surface as it was first made. A further search with nothing added, on learned potentials and then in DFT, found a rearranged form, which is the start here. Its energy against the first, in eV a cell, is -1.61 in r²SCAN+rVV10, -1.81 in RPBE and -1.60 in rev-vdW-DF2. Back bonds broken: 3 Si–O. New ones: 3 Si–O. A real surface needn't have this form. For this impact it was repeated sideways, to 2 times the area. The cell is Si₅₈O₁₀₈F₁₂H₁₂, over 290 Å², and 10.7 Å thick. Here only 38 atoms count as its back, and the rest are free.", "known_errors": "This is one trajectory, and no yield or mean. The first collision changes smoothly with the aim and the energy, but what leaves and what damage stays can change wholly with a shift of a few tenths of an Å, as a real surface's vibrations would bring. The surface is undamaged, where one under a plasma is soon disordered. The electrons stay in their ground state, so an ion's neutralisation energy and any heating of the electrons are left out. Along the part of its path that lies no more than 1 Å outside the slab, Lindhard and Scharff's formula puts the projectile's loss to them at 1.1 eV (5% of its energy), which is only a rough guide for so slow an atom, and ignores the slab's gap, which should lessen it. The usual cells' sizes and frictions were tested with the learned potential NEP89 and a ZBL repulsion, on 780 impacts of Ar at 25 to 75 eV on 13 surfaces, against cells of about 800 to 1,500 atoms, which for the amorphous ones were wider but no deeper. The projectile's fate was the same in 97%, and the energy that it kept differed by a mean 0.4% of the impact's. Where either cell lost an atom off its top, both lost as many in about 70%. The counts of broken bonds differed by 28% of their mean. This sort of impact hasn't been checked against measurements.", "depths": "Depths count down from the host's top, which is the highest atom of its own elements in the slab at rest, outside any loose molecule, and are negative above that. Bonds are judged by distance.", "first_atoms_near_the_line_of_flight_in_r²SCAN": [{"atom": "F", "depth_Å": 1.39, "off_the_line_by_Å": 0.56, "bonded_to": "1 Si", "its_shortest_bond_Å": 1.57, "Bader_charge_e": -0.83}, {"atom": "Si", "depth_Å": 2.26, "off_the_line_by_Å": 0.92, "bonded_to": "3 O and 1 F", "its_shortest_bond_Å": 1.57, "Bader_charge_e": 3.24}, {"atom": "O", "depth_Å": 3.13, "off_the_line_by_Å": 1.32, "bonded_to": "2 Si", "its_shortest_bond_Å": 1.61, "Bader_charge_e": -1.6}, {"atom": "O", "depth_Å": 3.16, "off_the_line_by_Å": 1.89, "bonded_to": "2 Si", "its_shortest_bond_Å": 1.62, "Bader_charge_e": -1.62}], "outcome_in_r²SCAN": "The F hasn't left by the end, when it's 1.3 Å beneath the host's top, with 0.2 eV of kinetic energy. Knocked out through the back: O. The impact reaches the slab's back, so the slab wasn't relaxed.", "the_trajectory_in_r²SCAN": {"fs": 236, "steps": 157, "the_projectile's_greatest_depth_Å": 1.88, "its_closest_approaches_Å": {"F": 1.19, "O": 1.91, "Si": 1.47}, "what_came_clear": [{"what": "O", "through": "the back", "clear_after_fs": 172, "from_depths_Å": [4.6], "kinetic_energy_far_away_eV": 0.84, "degrees_from_the_normal": 44, "cost_of_the_rest_of_its_way_when_taken_out_eV": 0.19}], "greatest_kinetic_energy_of_one_of_the_slab's_atoms_eV": {"O": {"in_the_trajectory": 11.85, "from_a_head-on_collision_of_two_free_atoms": 24.82}, "Si": {"in_the_trajectory": 1.31, "from_a_head-on_collision_of_two_free_atoms": 24.07}, "F": {"in_the_trajectory": 17.11, "from_a_head-on_collision_of_two_free_atoms": 25.0}}, "where_the_energy_is_at_the_end_eV": {"the_motion_of_all_that_left": 0.84, "the_motion_of_all_that_stayed": 6.58, "potential_energy": 9.97, "taken_up_by_friction": 7.42, "lost_by_the_total's_error": 0.19}, "some_steps": {"columns": ["fs", "the projectile's depth, Å", "its kinetic energy, eV", "its nearest atom, Å", "the slab's kinetic energy, eV", "the potential energy, eV"], "rows": [[0.6, -1.4, 25.02, "F 2.85", 0.0, -0.03], [4.5, -0.77, 25.05, "F 2.23", 0.0, -0.06], [8.5, -0.15, 23.96, "F 1.63", 0.02, 1.0], [13.8, 0.55, 9.11, "F 1.20", 5.6, 10.36], [21.3, 0.95, 6.22, "Si 1.60", 17.22, 1.48], [29.9, 1.23, 3.91, "Si 1.58", 14.6, 6.38], [41.7, 1.36, 1.88, "Si 1.87", 16.23, 6.77], [100.2, 1.76, 0.49, "Si 1.74", 5.97, 16.19], [143.5, 1.08, 1.03, "Si 1.63", 7.32, 12.05], [160.8, 1.0, 1.49, "Si 1.57", 7.79, 10.62], [220.7, 1.12, 0.29, "Si 1.61", 6.02, 10.75]]}}, "the_hardest_collision": {"about": "The step with the greatest force on the projectile, before anything had left. Its potential energy counts from the slab at rest and the projectile far away, and is a single point in each method on r²SCAN's structures.", "fs": 13.8, "depth_Å": 0.55, "nearest_atom": "F", "distance_Å": 1.2, "r²SCAN_force_eV_per_Å": 45.6, "the_projectile's_kinetic_energy_eV": 9.11, "potential_energy_eV": {"r²SCAN": 10.37, "r²SCAN+rVV10": 10.28, "PBEsol": 9.43, "RPBE": 10.48}, "the_methods'_spread": "1.05 eV, which is 4% of the impact's energy"}, "starting_structure": {"about": "36 atoms at and beneath the first contact, relaxed in r²SCAN. All places are in Cartesian Å, with x and y from the aim, and z from the host's top. The line of flight crosses x = y = 0 at z = 2.78.", "cell": [[11.864, 12.041, 0.0], [-12.232, 12.041, 0.0], [0.0, 0.0, 24.7]], "r²SCAN_gap_on_these_k-points_eV": 6.52, "atoms": ["F 4.53 1.48 0.84", "F 0.33 4.23 0.21", "O 2.47 2.71 0.00", "F -3.18 -2.47 0.00", "F 0.85 -3.90 -0.19", "Si 3.93 2.18 -0.43", "Si 1.18 3.33 -0.76", "O -1.56 -4.11 -1.17", "O 0.21 2.14 -1.27", "Si -2.95 -3.28 -1.33", "F 0.36 -0.43 -1.39", "Si 0.03 -4.22 -1.49", "O 3.81 1.10 -1.64", "O 1.75 4.20 -1.99", "Si 0.29 0.87 -2.26", "O -2.91 -2.21 -2.56", "O 0.44 -3.18 -2.65", "O -1.08 0.76 -3.13", "Si 3.25 0.81 -3.13", "O 1.63 0.96 -3.16", "O -3.22 2.38 -3.39", "O 3.68 -0.69 -3.55", "O 3.67 -3.30 -3.79", "O -2.25 -4.27 -3.90", "Si -2.48 -2.68 -4.05", "Si -1.85 1.82 -4.07", "O 3.90 1.86 -4.19", "Si 0.32 -2.80 -4.21", "O -0.73 2.95 -4.32", "O -1.07 -1.99 -4.44", "Si 3.19 -1.93 -4.48", "O 1.57 -1.85 -4.59", "Si -0.68 4.52 -4.67", "O 0.31 -4.16 -5.13", "O -2.38 1.22 -5.46", "O -0.77 0.17 -7.22"]}, "run_times": ["r²SCAN relaxation in VASP, 2 runs (190 atoms): 3,731 to 4,796 s each on 32 vCPUs (AMD EPYC, Intel Xeon).", "single points of a free atom or molecule in VASP, in several spin states (r²SCAN), 2 runs (1 atoms): 80 to 85 s each on 16 vCPUs (AMD EPYC).", "a leg of a r²SCAN trajectory in VASP, 13 runs (191 atoms): 3,776 to 14,959 s each on 32 vCPUs (AMD EPYC, Intel Xeon).", "single points in VASP (r²SCAN, r²SCAN+rVV10, PBEsol, RPBE), 2 runs (190 to 191 atoms): 1,447 to 2,666 s each on 32 vCPUs (AMD EPYC, Intel Xeon).", "single points of a free atom or molecule in VASP, in several spin states (r²SCAN, r²SCAN+rVV10, PBEsol, RPBE) (1 atoms): 267 s on 16 vCPUs (AMD EPYC).", "r²SCAN single point in VASP, with Bader's charges by critic2 (190 atoms): 680 s on 32 vCPUs (AMD EPYC)."]}